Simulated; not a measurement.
{"formula": "V7P4", "space_group": "C2/m", "property": "magnetic ground state among collinear orders", "method": {"name": "r²SCAN", "program": "dft", "known_error": "On metals of V to Ni other than oxides and halides in our tests, it told rightly whether a magnet has a net moment or is an antiferromagnet in 82 of 96, made strong magnets' net moments 14% too large on average, and gave moments to 13 of 22 that have no magnetic order. Its competing phases and elements may have used any of our builds. Put on one zero, their energies agreed within 0.13 meV per atom in nine of ten, but about one magnetic run in fifty ended in another state."}, "values": {"magnetic_order": "none", "kind_of_order_is_decided_in_this_method": true, "net_moment_μB_per_formula_unit": 0.0}, "structure": {"cell": {"a": 13.844, "b": 3.238, "c": 12.821, "beta": 104.61}, "sites": [["V", "2a", 0, 0, 0], ["V", "2d", 0, 0.5, 0.5], ["V", "4i", 0.002, 0, 0.6604], ["V", "4i", 0.1777, 0, 0.5419], ["V", "4i", 0.1954, 0, 0.3091], ["V", "4i", 0.2099, 0, 0.7956], ["V", "4i", 0.3373, 0, 0.0297], ["V", "4i", 0.4298, 0, 0.8284], ["P", "4i", 0.0627, 0, 0.8468], ["P", "4i", 0.176, 0, 0.1101], ["P", "4i", 0.3699, 0, 0.3377], ["P", "4i", 0.3721, 0, 0.603]], "relaxed_in": "r²SCAN", "starting_structure": "a guess, made by putting other elements into another crystal's structure, and relaxing or resizing it with learned potentials"}, "ground_state": {"method": "r²SCAN", "program": "dft", "energy_above_hull_meV_per_atom": 0}, "notes_on_the_results": {"notes": ["No lower state came from starting with parallel or opposed spins."]}}